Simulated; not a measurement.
{"material": "P6₃mc ZnO(11-20) on I4₁/amd BaCu₂O₂(100)", "family": "junctions of semiconductors and insulators", "design": {"substrate": "BaCu2O2", "film": "ZnO", "fit": 1}, "method": "One abrupt interface between two stoichiometric slabs in vacuum, at 0 K, with the film strained to the substrate. Indices are on the axes of each space group's standard setting. Each crystal was relaxed beforehand in r²SCAN+rVV10 in VASP. The learned potential PET-MAD ranked its faces and endings, and with D3 chose the arrangement, and but for magnetic metals and some other magnets set the film's thinning and inner displacements and each slab's far face, which DFT holds as they are. r²SCAN+rVV10 in our DFT code (PAW, 480 eV, dipole correction) relaxed up to 6 Å on each side of the interface, and the same atoms of each slab alone, for up to three pairs of endings. The values are those of the pair with the highest work of separation less the cost of its two cuts, which is the potential's less what the bare slabs gain in DFT. Band edges are those of the unstrained bulk crystals in HSE06, plus any spin–orbit shift from r²SCAN in VASP, lined up by the atoms' potentials in each slab's middle, and followed to the interface along any field there.", "check_against_measurements": {"summary": "The valence offsets were compared with published measurements on 103 pairs, whatever face was measured, and the conduction offsets on 40, many of them derived from measured gaps. They were 0.91 and 0.93 eV off (root mean square). Half of the valence offsets were within 0.38 eV, but 19 missed by over 1 eV, and the worst by 3.9 eV. Sorted afterwards, those with a face that is said to be made neutral by a partly filled plane, or with a warning of a field, did no better than predicting no change, and those with a gap of over 6 eV were about 1.2 eV off. The work and the dipole are unchecked. About a fifth of the library was added after this comparison: most of its magnets, ordered alloys and semimetals, every crystal of over 24 atoms, and those with Pr, Nd or a noble gas.", "properties": {"valence offset": {"bar": "missed, with a mean error in a change of 0.92 eV, against a bar of 0.35 and 1.76 for predicting no change", "least_change_taken_as_resolved": "0.95 eV"}, "conduction offset": {"bar": "missed, with a mean error in a change of 0.70 eV, against a bar of 0.35 and 1.42 for predicting no change", "least_change_taken_as_resolved": "0.95 eV"}}}, "known_limit": "Our DFT code often warns that a k-mesh, which is shifted off Γ, lacks the crystal's symmetry. For 107 bulk crystals with that warning, the HSE06 gaps were within 0.1 eV of VASP's. Its effect on the slabs is untested.", "warnings": ["Nothing tests how far the two crystals would react in time, or whether this interface could be grown. Other faces, endings or oxygen contents can give very different values."], "caution": "Some of these results are doubtful; see the notes after them.", "substrate": {"formula": "BaCu2O2", "space_group": "I4_1/amd", "lattice_lengths_A": [5.693, 5.693, 10.027], "face": "(100)", "cells_in_the_ending": 1, "outer_planes_before_relaxing": "Cu, Ba₂Cu₂O₄ at 1.4 Å, Cu₂ at 2.8 Å (the cut goes through a plane of Cu₂, and leaves it partly filled, with Cu)", "on_the_relaxed_bare_face": "each element's outermost atom lies at a depth of 0.0 Å for Cu, 0.3 Å for Ba and 0.3 Å for O", "hse06_gap_eV": 2.58, "r2scan_rvv10_gap_without_spin_orbit_coupling_eV": 1.58, "spin_orbit_coupling_included": true, "bare_ionisation_energy_eV": 4.38, "bare_electron_affinity_eV": 1.79}, "film": {"formula": "ZnO", "space_group": "P6_3mc", "lattice_lengths_A": [3.232, 3.232, 5.202], "face": "(11-20)", "cells_in_the_ending": 1, "outer_planes_before_relaxing": "Zn₂O₂, Zn₂O₂ at 1.6 Å", "on_the_relaxed_bare_face": "each element's outermost atom lies at a depth of 0.0 Å for O and 0.3 Å for Zn", "note": "The lattice lengths are the unstrained crystal's, and the bare levels the strained film's.", "hse06_gap_eV": 2.52, "r2scan_rvv10_gap_without_spin_orbit_coupling_eV": 1.19, "spin_orbit_coupling_included": true, "bare_ionisation_energy_eV": 7.17, "bare_electron_affinity_eV": 4.65}, "fit": "2 cells of ZnO(11-20) on 1 of BaCu₂O₂(100), with [1-100] along [010], in 57.1 Å² and 182 atoms; the film is strained by +1.7% and −3.6% in the plane and +1.0% along its normal", "values": {"valence_offset_eV": -0.94, "conduction_offset_eV": -1.0, "work_of_separation_J_per_m2": 1.61, "shortest_distance_across_A": 1.84, "interface_dipole_eV": 1.86, "alignment": "staggered (type II), with the lower conduction edge in ZnO and the higher valence edge in BaCu₂O₂"}, "standard_errors": {}, "definitions": {"valence_offset_eV": "The film's valence edge less the substrate's.", "conduction_offset_eV": "The film's conduction edge less the substrate's.", "work_of_separation_J_per_m2": "The energy to part the interface into two relaxed slabs, with the film still strained.", "shortest_distance_across_A": "The shortest distance between an atom of the substrate and one of the film.", "interface_dipole_eV": "How far joining raises the film's levels against the substrate's, from where a common vacuum level puts them."}, "search": ["the learned potential PET-MAD, with D3's dispersion, relaxed 32 placings, and has a work of separation of 1.61 J/m² for this one", "BaCu₂O₂ ends, before relaxing and in one cell of its face, in Cu, Ba₂Cu₂O₄ at 1.4 Å, Cu₂ at 2.8 Å (the cut goes through a plane of Cu₂, and leaves it partly filled, with Cu)", "ZnO ends, before relaxing and in one cell of its face, in Zn₂O₂, Zn₂O₂ at 1.6 Å"], "other_endings": [], "bonding": "shortest distance across 1.84 Å (O–Cu, the film's atom first); contacts within 1.17 times their covalent radii and 0.7 Å of both atoms' shortest: O–Cu 1.8 per nm² at 1.84 Å, Zn–O 5.3 per nm² at 1.98–2.12 Å, O–Ba 3.5 per nm² at 2.51–2.53 Å, Zn–Cu 1.8 per nm² at 2.60 Å", "structure": {"cell_A": [[5.693, 0.0, 0.0], [0.0, 10.027, 0.0], [0.0, 0.0, 56.0]], "symbols": "Cu Ba Ba Cu Cu O O O O Cu Cu Ba Ba Cu Cu O O O O Cu Cu Ba Ba Cu Cu O O O O Cu Cu Ba Ba Cu Cu O O O O Cu Cu Ba Ba Cu Cu O O O O Cu Cu Ba Ba Cu Cu O O O O Cu Cu Ba Ba Cu Cu O O O O Cu Zn Zn O O Zn Zn O O Zn Zn O O Zn Zn O O Zn Zn O O Zn Zn O O Zn Zn O O Zn Zn O O Zn Zn O O Zn Zn O O Zn Zn O O Zn Zn O O Zn Zn O O Zn Zn O O Zn Zn O O Zn Zn O O Zn Zn O O Zn Zn O O Zn Zn O O Zn Zn O O Zn Zn O O Zn Zn O O Zn Zn O O Zn Zn O O Zn Zn O O Zn Zn O O Zn Zn O O Zn Zn O O", "substrate_atoms": 70, "positions_from_the_learned_potential_A": [[0.0, 0.52, 7.52], [2.85, 2.36, 7.88], [0.0, 5.03, 7.9], [1.42, 8.66, 7.91], [4.26, 8.65, 7.92], [5.69, 2.37, 7.9], [2.84, 4.83, 8.06], [2.84, 9.77, 8.09], [5.69, 7.54, 8.06], [2.85, 6.01, 9.42], [5.69, 1.6, 9.63], [5.69, 7.49, 10.78], [2.85, 9.96, 10.8], [4.27, 3.7, 10.73], [1.41, 3.7, 10.73], [2.85, 7.3, 10.74], [5.69, 0.15, 10.82], [5.69, 4.87, 10.75], [2.84, 2.54, 10.74], [5.69, 1.25, 12.24], [2.85, 6.27, 12.24], [2.85, 2.51, 13.66], [5.69, 5.01, 13.66], [1.42, 8.77, 13.66], [4.27, 8.77, 13.66], [5.69, 2.4, 13.66], [2.85, 5.12, 13.66], [2.85, 9.92, 13.66], [0.0, 7.62, 13.66], [2.85, 6.27, 15.08], [0.0, 1.25, 15.08], [0.0, 7.52, 16.51], [2.85, 0.0, 16.51], [4.27, 3.76, 16.51], [1.42, 3.76, 16.51], [2.85, 7.42, 16.51], [0.0, 0.1, 16.51], [5.69, 4.91, 16.51], [2.85, 2.61, 16.51], [0.0, 1.25, 17.93], [2.85, 6.27, 17.93], [2.85, 2.51, 19.35], [0.0, 5.01, 19.35], [1.42, 8.77, 19.35], [4.27, 8.77, 19.35], [5.69, 2.4, 19.35], [2.85, 5.12, 19.35], [2.85, 9.92, 19.35], [0.0, 7.62, 19.35], [2.84, 6.18, 20.85], [5.68, 1.21, 20.73], [5.68, 7.47, 22.25], [2.83, 9.94, 22.2], [4.26, 3.71, 22.13], [1.39, 3.69, 22.12], [2.85, 7.29, 22.31], [5.65, 0.04, 22.12], [5.68, 4.86, 22.13], [2.83, 2.56, 22.07], [5.69, 1.26, 23.48], [2.84, 6.27, 23.84], [2.83, 2.55, 24.88], [0.07, 5.06, 25.03], [1.31, 8.79, 25.21], [4.1, 8.69, 25.04], [0.09, 2.38, 24.92], [2.76, 5.11, 25.25], [2.74, 9.93, 25.2], [5.59, 7.62, 25.18], [5.61, 0.95, 26.05], [2.02, 7.93, 48.24], [0.55, 5.42, 48.23], [2.28, 4.75, 48.48], [0.29, 7.26, 48.48], [5.04, 7.81, 46.89], [3.22, 5.3, 46.89], [5.09, 4.76, 46.83], [3.17, 7.27, 46.83], [2.22, 7.81, 45.19], [0.35, 5.31, 45.19], [2.24, 4.77, 45.23], [0.33, 7.28, 45.23], [5.08, 7.8, 43.59], [3.18, 5.3, 43.59], [5.08, 4.77, 43.59], [3.19, 7.27, 43.59], [2.23, 7.8, 41.96], [0.34, 5.3, 41.96], [2.23, 4.77, 41.95], [0.34, 7.27, 41.96], [5.08, 7.8, 40.33], [3.18, 5.3, 40.32], [5.08, 4.77, 40.32], [3.19, 7.27, 40.33], [2.23, 7.8, 38.69], [0.34, 5.3, 38.69], [2.23, 4.77, 38.69], [0.34, 7.27, 38.69], [5.08, 7.8, 37.06], [3.18, 5.3, 37.06], [5.08, 4.77, 37.06], [3.19, 7.27, 37.06], [2.23, 7.8, 35.43], [0.34, 5.3, 35.43], [2.23, 4.77, 35.43], [0.34, 7.27, 35.43], [5.08, 7.8, 33.8], [3.18, 5.3, 33.8], [5.08, 4.77, 33.79], [3.19, 7.27, 33.8], [2.25, 7.81, 32.17], [0.35, 5.32, 32.18], [2.24, 4.78, 32.14], [0.35, 7.29, 32.16], [5.09, 7.79, 30.53], [3.17, 5.3, 30.48], [5.08, 4.8, 30.54], [3.2, 7.27, 30.54], [2.28, 7.8, 28.89], [0.34, 5.32, 28.91], [2.24, 4.82, 28.79], [0.38, 7.3, 28.88], [5.13, 7.85, 27.29], [3.15, 5.51, 27.16], [4.99, 4.72, 27.37], [3.25, 7.44, 27.28], [2.02, 2.92, 48.24], [0.55, 0.41, 48.23], [2.28, 9.76, 48.48], [0.29, 2.24, 48.48], [5.04, 2.79, 46.89], [3.22, 0.29, 46.89], [5.09, 9.77, 46.83], [3.17, 2.25, 46.83], [2.22, 2.8, 45.19], [0.35, 0.29, 45.19], [2.24, 9.79, 45.23], [0.33, 2.27, 45.23], [5.08, 2.79, 43.59], [3.18, 0.28, 43.59], [5.08, 9.78, 43.59], [3.19, 2.26, 43.59], [2.23, 2.79, 41.96], [0.34, 0.28, 41.96], [2.23, 9.78, 41.95], [0.34, 2.26, 41.96], [5.08, 2.79, 40.33], [3.18, 0.28, 40.32], [5.08, 9.78, 40.32], [3.19, 2.26, 40.33], [2.23, 2.79, 38.69], [0.34, 0.28, 38.69], [2.23, 9.78, 38.69], [0.34, 2.26, 38.69], [5.08, 2.79, 37.06], [3.18, 0.28, 37.06], [5.08, 9.78, 37.06], [3.19, 2.26, 37.06], [2.23, 2.79, 35.43], [0.34, 0.28, 35.43], [2.23, 9.78, 35.43], [0.34, 2.26, 35.43], [5.08, 2.79, 33.8], [3.18, 0.28, 33.8], [5.08, 9.78, 33.79], [3.19, 2.26, 33.8], [2.24, 2.81, 32.18], [0.36, 0.27, 32.19], [2.24, 9.79, 32.16], [0.36, 2.25, 32.2], [5.06, 2.83, 30.65], [3.2, 0.31, 30.54], [5.07, 9.77, 30.58], [3.19, 2.29, 30.54], [2.21, 2.84, 28.92], [0.37, 0.29, 29.01], [2.23, 9.79, 28.92], [0.36, 2.27, 29.03], [4.86, 2.84, 27.68], [3.12, 0.16, 27.25], [5.09, 9.84, 27.39], [3.12, 2.16, 27.34]], "relaxed_positions_A": [[0.0, 0.52, 7.52], [2.85, 2.36, 7.88], [0.0, 5.03, 7.9], [1.42, 8.66, 7.91], [4.26, 8.65, 7.92], [5.69, 2.37, 7.9], [2.84, 4.83, 8.06], [2.84, 9.77, 8.09], [5.69, 7.54, 8.06], [2.85, 6.01, 9.42], [5.69, 1.6, 9.63], [5.69, 7.49, 10.78], [2.85, 9.96, 10.8], [4.27, 3.7, 10.73], [1.41, 3.7, 10.73], [2.85, 7.3, 10.74], [5.69, 0.15, 10.82], [5.69, 4.87, 10.75], [2.84, 2.54, 10.74], [5.69, 1.25, 12.24], [2.85, 6.27, 12.24], [2.85, 2.51, 13.66], [5.69, 5.01, 13.66], [1.42, 8.77, 13.66], [4.27, 8.77, 13.66], [5.69, 2.4, 13.66], [2.85, 5.12, 13.66], [2.85, 9.92, 13.66], [0.0, 7.62, 13.66], [2.85, 6.27, 15.08], [0.0, 1.25, 15.08], [0.0, 7.52, 16.51], [2.85, 0.0, 16.51], [4.27, 3.76, 16.51], [1.42, 3.76, 16.51], [2.85, 7.42, 16.51], [0.0, 0.1, 16.51], [5.69, 4.91, 16.51], [2.85, 2.61, 16.51], [0.0, 1.25, 17.93], [2.85, 6.27, 17.93], [2.85, 2.51, 19.35], [0.0, 5.01, 19.35], [1.42, 8.77, 19.35], [4.27, 8.77, 19.35], [5.69, 2.4, 19.35], [2.85, 5.12, 19.35], [2.85, 9.92, 19.35], [0.0, 7.62, 19.35], [2.84, 6.18, 20.85], [5.68, 1.21, 20.72], [5.68, 7.47, 22.24], [2.83, 9.94, 22.2], [4.27, 3.7, 22.13], [1.4, 3.69, 22.12], [2.85, 7.29, 22.31], [5.66, 0.04, 22.13], [5.68, 4.85, 22.14], [2.84, 2.56, 22.09], [5.69, 1.28, 23.47], [2.85, 6.26, 23.83], [2.83, 2.54, 24.87], [0.08, 5.05, 25.01], [1.33, 8.76, 25.21], [4.1, 8.68, 25.04], [0.09, 2.39, 24.92], [2.78, 5.09, 25.24], [2.74, 9.91, 25.19], [5.6, 7.61, 25.21], [5.62, 0.96, 26.04], [2.02, 7.95, 48.24], [0.55, 5.44, 48.23], [2.27, 4.77, 48.49], [0.29, 7.28, 48.49], [5.04, 7.83, 46.89], [3.21, 5.32, 46.89], [5.09, 4.78, 46.83], [3.17, 7.29, 46.84], [2.21, 7.83, 45.2], [0.35, 5.33, 45.19], [2.24, 4.79, 45.23], [0.32, 7.3, 45.23], [5.07, 7.82, 43.59], [3.18, 5.32, 43.59], [5.07, 4.79, 43.59], [3.18, 7.29, 43.59], [2.23, 7.82, 41.96], [0.33, 5.32, 41.96], [2.23, 4.79, 41.96], [0.34, 7.29, 41.96], [5.07, 7.82, 40.33], [3.18, 5.32, 40.32], [5.07, 4.79, 40.32], [3.18, 7.29, 40.33], [2.23, 7.82, 38.69], [0.33, 5.32, 38.69], [2.23, 4.79, 38.69], [0.34, 7.29, 38.69], [5.07, 7.82, 37.06], [3.18, 5.32, 37.06], [5.07, 4.79, 37.06], [3.18, 7.29, 37.06], [2.23, 7.82, 35.43], [0.33, 5.32, 35.43], [2.23, 4.79, 35.43], [0.34, 7.29, 35.43], [5.07, 7.82, 33.8], [3.18, 5.32, 33.8], [5.07, 4.79, 33.8], [3.18, 7.29, 33.8], [2.24, 7.83, 32.16], [0.35, 5.34, 32.18], [2.24, 4.8, 32.14], [0.35, 7.31, 32.17], [5.08, 7.8, 30.52], [3.17, 5.31, 30.47], [5.08, 4.81, 30.55], [3.2, 7.28, 30.55], [2.28, 7.8, 28.89], [0.34, 5.32, 28.9], [2.24, 4.82, 28.79], [0.38, 7.29, 28.88], [5.15, 7.85, 27.27], [3.16, 5.5, 27.14], [5.0, 4.7, 27.37], [3.27, 7.42, 27.29], [2.02, 2.94, 48.24], [0.55, 0.43, 48.23], [2.27, 9.78, 48.49], [0.29, 2.26, 48.49], [5.04, 2.81, 46.89], [3.21, 0.31, 46.89], [5.09, 9.79, 46.83], [3.17, 2.27, 46.84], [2.21, 2.82, 45.2], [0.35, 0.31, 45.19], [2.24, 9.81, 45.23], [0.32, 2.29, 45.23], [5.07, 2.81, 43.59], [3.18, 0.3, 43.59], [5.07, 9.8, 43.59], [3.18, 2.28, 43.59], [2.23, 2.81, 41.96], [0.33, 0.3, 41.96], [2.23, 9.8, 41.96], [0.34, 2.28, 41.96], [5.07, 2.81, 40.33], [3.18, 0.3, 40.32], [5.07, 9.8, 40.32], [3.18, 2.28, 40.33], [2.23, 2.81, 38.69], [0.33, 0.3, 38.69], [2.23, 9.8, 38.69], [0.34, 2.28, 38.69], [5.07, 2.81, 37.06], [3.18, 0.3, 37.06], [5.07, 9.8, 37.06], [3.18, 2.28, 37.06], [2.23, 2.81, 35.43], [0.33, 0.3, 35.43], [2.23, 9.8, 35.43], [0.34, 2.28, 35.43], [5.07, 2.81, 33.8], [3.18, 0.3, 33.8], [5.07, 9.8, 33.8], [3.18, 2.28, 33.8], [2.23, 2.82, 32.18], [0.35, 0.29, 32.18], [2.24, 9.8, 32.16], [0.36, 2.26, 32.2], [5.06, 2.84, 30.64], [3.19, 0.32, 30.52], [5.07, 9.78, 30.58], [3.18, 2.3, 30.54], [2.21, 2.85, 28.9], [0.37, 0.3, 29.0], [2.23, 9.78, 28.91], [0.35, 2.27, 29.04], [4.88, 2.81, 27.62], [3.12, 0.16, 27.23], [5.1, 9.83, 27.38], [3.12, 2.14, 27.35]], "largest_force_eV_per_A": 0.007}, "notes_on_the_results": {"warnings": ["BaCu₂O₂'s bare levels, and so the dipole, are those of its partly filled plane, and may be far from a real surface's. So may the line-up, where the crystals hardly bond.", "Alone, the slab of BaCu₂O₂ has rearranged, moving an atom of Cu by 1.3 Å. Its bare levels are that slab's, and the work is measured against it."]}, "run_times": ["structure search with the learned potential PET-MAD and D3 (182 atoms): 305 s on 16 vCPUs (Intel Xeon).", "r²SCAN+rVV10 potentials and edges of a bulk crystal in our DFT code, 2 runs (4 to 10 atoms): 4 to 6 s each on 16 vCPUs (AMD EPYC).", "HSE06 band edges of a bulk crystal in our DFT code, 2 runs (4 to 10 atoms): 7 to 13 s each on 16 vCPUs (AMD EPYC, Intel Xeon).", "r²SCAN+rVV10 relaxation of a slab in our DFT code, 3 runs (70 to 182 atoms): 67 to 1,278 s each on 16 vCPUs (Intel Xeon).", "r²SCAN+rVV10 single point of a slab in our DFT code, 3 runs (70 to 182 atoms): 97 to 446 s each on 16 vCPUs (Intel Xeon)."]}